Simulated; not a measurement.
{"formula": "KUSbO6", "space_group": "Ima2", "property": "effective masses", "method": {"name": "r²SCAN without spin–orbit coupling or phonons, as the bare bands' conductivity masses, averaged over each edge's carriers at 300 K", "program": "The DFT code and BoltzTraP2 26.3.1"}, "notes": ["A carrier's mass is the harmonic mean over directions.", "The distance to the next band is the least at one k-point, among the states within 0.1 eV of the edge.", "A density-of-states mass gives the effective density of states at 300 K, and can lie under the conductivity mass where a band isn't parabolic.", "Values are capped at 50 mₑ. A heavier mass is only rough, and the interpolation's noise can make it far too light.", "In reality an actinide's 5f bands are much changed by spin–orbit coupling and by correlation, which are left out, so the figures for any edge that is made of them are only a rough guide.", "Coordinates of k are in the reciprocal axes of the conventional cell.", "The remaining notes are on the crystal's structure and ground state.", "Where empty 5f levels set the gap, that in r²SCAN can be far narrower than a hybrid functional's, and we haven't tested it against measurement.", "With spin–orbit coupling a gap in r²SCAN is usually too narrow, so it needn't be nearer the real one than the gap without."], "caution": "Some of these results are doubtful; see the notes after them.", "structure": {"cell": {"a": 7.385, "b": 10.704, "c": 7.938}, "sites": [["K", "4b", 0.25, 0.1929, 0], ["U", "4b", 0.25, 0.7482, 0.1077], ["Sb", "4a", 0, 0, 0.3553], ["O", "4b", 0.25, 0.0661, 0.3489], ["O", "4b", 0.25, 0.6855, 0.358], ["O", "8c", 0.051, 0.6262, 0.0317], ["O", "8c", 0.0541, 0.6245, 0.676]], "relaxed_in": "r²SCAN", "starting_structure": "a guess, made by putting other elements into another crystal's structure, and relaxing or resizing it with learned potentials"}, "values": {"electron_mass_mₑ": 38, "electron_masses_by_direction_mₑ": {"along c": 13, "along a": "over 50", "along b": "over 50"}, "electron_density_of_states_mass_mₑ": 23, "effective_density_of_conduction_states_at_300_K_per_cm3": 2.7e+21, "conduction_bottom_at": "Γ", "distance_to_the_next_conduction_band_eV": 0.0, "hole_mass_mₑ": 2.5, "hole_masses_by_direction_mₑ": {"along c": 1.6, "along a": 2.7, "along b": 4.6}, "hole_density_of_states_mass_mₑ": 5.0, "effective_density_of_valence_states_at_300_K_per_cm3": 2.8e+20, "valence_top_at": "zone-boundary point k = (0, 1, 0)", "distance_to_the_next_valence_band_eV": 0.01}, "ground_state": {"method": "r²SCAN", "program": "dft", "energy_above_hull_meV_per_atom": 12, "magnetic_order": "none"}, "notes_on_the_results": {"notes": ["Electrons, whose edge lies at Γ: 13.0 mₑ along c, 510 along a and 1100 along b, with a harmonic mean of 37.5. Their density-of-states mass, with all bands and valleys, is 22.8 mₑ. At the edge's own wavevector, the next band lies 0.12 eV higher. Among the states within 0.1 eV of the edge, that vertical distance falls to zero.", "HSE06 puts the conduction bottom at zone-boundary point k = (0, 1, 0), so the electrons' masses may differ from these."], "on_the_method": {"known_error": "We have no test on bands as narrow as its electrons', whose masses depend strongly on the functional, and whose real carriers often hop as small polarons."}}, "run_times": {"this_property": ["r²SCAN single point with band energies, 5 runs (18 atoms, 3×3×3 k-mesh): from 9 s (bands at 38 k-points) to 57 s (bands at 238 k-points) on 16 vCPUs, summing to 2.7 min.", "r²SCAN single point with band energies (18 atoms, 3×3×3 k-mesh, bands at 27 k-points): 29 s on 4 vCPUs (Intel Xeon).", "BoltzTraP2, band interpolation and Boltzmann transport (18 atoms, 8 bands, 515 irreducible k-points): 16 s on 4 vCPUs (AMD EPYC).", "Together these used 46 vCPU-minutes."]}}